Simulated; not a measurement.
{"formula": "SrZnP14", "space_group": "Pnma", "property": "Bader charges", "method": {"name": "r²SCAN, with Bader's analysis of the density", "program": "our DFT code", "known_error": "In our tests on over 100 crystals, our DFT code's and VASP's mean charges of an element differed by 0.01 e in the median, and by about 0.3 e at most, in perchlorates, where our DFT code's match a calculation with all the electrons."}, "notes": ["Sites are numbered by element in the order of the structure's list, and are given only where an element's atoms differ by 0.05 e or more.", "A Bader charge is not an oxidation state: in a salt it's usually smaller, and in an alloy it also counts how the atoms share the space.", "Our own script averages the atoms' charges, and gives any maximum of the density on a bond between two like atoms of a non-metal or metalloid to those atoms.", "The remaining notes are on the crystal's structure and ground state.", "The gap in r²SCAN is typically 20 to 30% too narrow, by our tests."], "structure": {"cell": {"a": 12.777, "b": 9.857, "c": 10.606}, "sites": [["Sr", "4c", 0.1969, 0.25, 0.0557], ["Zn", "4c", 0.3223, 0.25, 0.4951], ["P", "4c", 0.0602, 0.25, 0.7226], ["P", "4c", 0.1798, 0.25, 0.3478], ["P", "4c", 0.4177, 0.25, 0.8988], ["P", "4c", 0.4712, 0.25, 0.3506], ["P", "8d", 0.0283, 0.0783, 0.851], ["P", "8d", 0.0652, 0.5865, 0.7157], ["P", "8d", 0.0792, 0.0819, 0.4142], ["P", "8d", 0.1415, 0.5563, 0.1266], ["P", "8d", 0.1765, 0.5796, 0.3273]], "relaxed_in": "r²SCAN", "starting_structure": "a guess, made by putting other elements into another crystal's structure, and relaxing or resizing it with learned potentials"}, "values": {"mean_charges_e": {"Sr": 1.51, "Zn": 0.66, "P": -0.16}, "charges_of_unlike_sites_e": {"P1": -0.02, "P2": -0.38, "P3": -0.13, "P4": -0.37, "P5": -0.1, "P6": -0.08, "P7": -0.02, "P8": -0.32, "P9": -0.12}, "mean_basin_volumes_Å3": {"Sr": 19.9, "Zn": 15.2, "P": 21.3}}, "ground_state": {"method": "r²SCAN", "program": "our DFT code", "energy_above_hull_meV_per_atom": 0, "magnetic_order": "none"}, "run_times": {"this_property": ["Our DFT code, r²SCAN single point with Bader charges (64 atoms, 36 k-points): 36 s on 16 vCPUs (AMD EPYC)."]}}